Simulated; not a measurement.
{"formula": "SiS2", "space_group": "P2_1/c", "property": "band gap", "method": {"name": "HSE06, without phonons or spin–orbit coupling, but for the values that name the coupling", "program": "dft"}, "notes": ["HSE06's band edges were sought on its k-mesh, at points where the ground state's bands lie at or near their edges, and where its own levels pointed to a narrower gap. So a place that symmetry doesn't fix is usually taken from those bands, and is only rough.", "Coordinates of k are in the reciprocal axes of the conventional cell.", "The remaining notes are on the crystal's structure and ground state.", "A crystal with this formula and space group has been made, but this one began from another, predicted structure, and needn't have the same arrangement of atoms."], "structure": {"cell": {"a": 6.073, "b": 16.091, "c": 5.876, "beta": 101.71}, "sites": [["Si", "4e", 0.1227, 0.0642, 0.1226], ["Si", "4e", 0.365, 0.1947, 0.3569], ["S", "4e", 0.0074, 0.047, 0.758], ["S", "4e", -0.0112, 0.6797, 0.2608], ["S", "4e", 0.4905, 0.1953, 0.7248], ["S", "4e", 0.4764, 0.0787, 0.2447]], "relaxed_in": "r²SCAN+rVV10", "starting_structure": "a guess, made by putting other elements into another crystal's structure, and relaxing or resizing it with learned potentials"}, "values": {"band_gap_eV": 4.28, "gap_type": "direct", "valence_top_at": "near k = (0.3, 0, −0.55)", "conduction_bottom_at": "near k = (0.3, 0, −0.55)", "least_direct_gap_eV": 4.28, "band_gap_with_spin_orbit_eV": 4.28}, "ground_state": {"method": "r²SCAN+rVV10", "program": "dft", "energy_above_hull_meV_per_atom": 0, "band_gap_eV": 3.55, "magnetic_order": "none"}, "notes_on_the_results": {"notes": ["Spin–orbit coupling doesn't change the gap in r²SCAN on this structure, and so is taken not to change HSE06's."], "on_the_method": {"known_error": "In our tests on crystals other than halides to which it gave 4 to 6 eV, HSE06 missed 14 measured band gaps by 0.4 eV on average, nearly always too narrow, and 28 edges of absorption by as much, either way."}}, "run_times": {"this_property": ["HSE06 single point with band energies (24 atoms, 10 k-points, bands at 8 k-points): 29 s on 16 vCPUs (AMD EPYC).", "r²SCAN single point (24 atoms, 16 k-points): 12 s on 4 vCPUs (AMD EPYC).", "r²SCAN single point (24 atoms, 72 k-points): 10 s on 16 vCPUs (AMD EPYC).", "r²SCAN single point with band energies, 3 runs (24 atoms, 16 k-points): from 15 s (bands at 40 k-points) to 18 s (bands at 55 k-points) on 16 vCPUs (AMD EPYC), summing to 50 s.", "r²SCAN+SOC single point with band energies (24 atoms, 16 k-points, with a search for the band edges over many further k-points): 26 s on 16 vCPUs (AMD EPYC).", "Together these used 31 vCPU-minutes.", "Of these, the runs added for a study of the band edges with spin–orbit coupling (methods run: r²SCAN, r²SCAN+SOC) used 24 vCPU-minutes.", "A calculation may also rest on runs that weren't added for it."]}}